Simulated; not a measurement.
{"material": "Fddd TiGe₂(010) on P-3m1 HfS₂(0001)", "family": "metals on semiconductors and insulators", "design": {"substrate": "HfS2", "film": "TiGe2", "fit": 1}, "method": "One abrupt interface between two stoichiometric slabs in vacuum, at 0 K, with the film strained to the substrate. Indices are on the axes of each space group's standard setting. Each crystal was relaxed beforehand in r²SCAN+rVV10 in VASP. The learned potential PET-MAD ranked its faces and endings, and with D3 chose the arrangement, and but for magnetic metals and some other magnets set the film's thinning and inner displacements and each slab's far face, which DFT holds as they are. r²SCAN+rVV10 in our DFT code (PAW, 480 eV, dipole correction) relaxed up to 6 Å on each side of the interface, and the same atoms of each slab alone, for up to three pairs of endings. The values are those of the pair with the highest work of separation less the cost of its two cuts, which is the potential's less what the bare slabs gain in DFT. Band edges are those of the unstrained bulk crystals in HSE06, plus any spin–orbit shift from r²SCAN in VASP, lined up by the atoms' potentials in each slab's middle, and followed to the interface along any field there.", "check_against_measurements": {"summary": "The barriers were compared with published measurements on 249 pairs, whatever face was measured and with a pair's two barriers related by its measured gap, and were 0.45 eV off for electrons and 0.53 for holes (root mean square), with the largest misses on wide gaps. Their differences between two substrates under one metal beat predicting none, though for electrons only narrowly without the gaps of over 5 eV, but those between two metals on one substrate didn't: they were 0.44 eV off against 0.38, though 70% of those measured at 0.2 eV or more had the right sign. The works were compared with those of 62 pairs, mostly from liquid drops on ceramics or glass and then raised by 28% (the median by which the solid metals' calculated surface energies exceed their liquids' measured surface tensions), and were 0.76 J/m² too high on average, most of all on nitrides, SiC and diamond, and their differences were worse than predicting none (1.04 against 0.54 J/m²). The dipole is unchecked. Where two metals' barriers were calculated to differ by 0.65 eV or more, the measured difference was typically a third of that, so a ranking of metals is the calculation's, and may not hold in real contacts. The 25 electron barriers that were calculated at 0.6 eV or less, with 1.5 eV or more for holes, were 0.5 eV too low on average. About a fifth of the library was added after this comparison: most of its magnets, ordered alloys and semimetals, every crystal of over 24 atoms, and those with Pr, Nd or a noble gas. Eleven electron barriers with those metals, seven of them Cr's, were then 0.77 eV off, or 0.43 without Cr on BN, which was 2.2 eV too low. Three more were stopped unfinished.", "properties": {"electron barrier": {"bar": "missed, with an error in a change of substrate of 0.63 eV, against a bar of 0.40 and 1.31 for predicting no change", "least_change_taken_as_resolved": "0.65 eV"}, "hole barrier": {"bar": "missed, with an error in a change of substrate of 0.80 eV, against a bar of 0.40 and 1.71 for predicting no change", "least_change_taken_as_resolved": "0.8 eV"}}, "failed": {"a barrier's change between two metals on one substrate": "an error of 0.44 eV, against a bar of 0.40 and 0.38 for predicting no change", "work of separation": "an error in a change of 1.04 J/m², against a bar of 0.45 and 0.54 for predicting no change"}}, "known_limit": "Against measurements of liquid metals on crystals with a gap, this method's works of separation did worse than predicting no change. They are those of ideal, clean faces, and can be many times the measured ones, above all on diamond, SiC and nitrides.", "warnings": ["Nothing tests how far the two crystals would react in time, or whether this interface could be grown. Other faces, endings or oxygen contents can give very different values."], "caution": "Some of these results are doubtful; see the notes after them.", "substrate": {"formula": "HfS2", "space_group": "P-3m1", "lattice_lengths_A": [3.63, 3.63, 5.885], "face": "(0001)", "cells_in_the_ending": 1, "outer_planes_before_relaxing": "S, Hf at 1.4 Å, S at 2.9 Å", "on_the_relaxed_bare_face": "each element's outermost atom lies at a depth of 0.0 Å for S and 1.4 Å for Hf", "hse06_gap_eV": 1.85, "r2scan_rvv10_gap_without_spin_orbit_coupling_eV": 1.33, "spin_orbit_coupling_included": true, "bare_ionisation_energy_eV": 6.81, "bare_electron_affinity_eV": 4.96}, "film": {"formula": "TiGe2", "space_group": "Fddd", "lattice_lengths_A": [5.016, 8.589, 8.74], "face": "(010)", "cells_in_the_ending": 1, "outer_planes_before_relaxing": "Ge, Ti at 0.7 Å, Ge at 1.4 Å, Ge at 2.1 Å", "on_the_relaxed_bare_face": "each element's outermost atom lies at a depth of 0.0 Å for Ge and 0.8 Å for Ti", "note": "The lattice lengths are the unstrained crystal's, and the bare levels the strained film's.", "bare_work_function_eV": 4.67}, "fit": "4 cells of TiGe₂(010) on 7 of HfS₂(0001), with [101] along [5-4-10], in 79.9 Å² and 156 atoms; the film is strained by −4.3% and −4.8% in the plane and +2.6% along its normal", "values": {"electron_barrier_eV": 0.25, "hole_barrier_eV": 1.6, "work_of_separation_J_per_m2": 0.34, "shortest_distance_across_A": 2.78, "interface_dipole_eV": -0.54}, "standard_errors": {"electron_barrier_eV": 0.2, "hole_barrier_eV": 0.2, "interface_dipole_eV": 0.2}, "definitions": {"electron_barrier_eV": "The substrate's conduction edge less the Fermi level.", "hole_barrier_eV": "The Fermi level less the substrate's valence edge.", "work_of_separation_J_per_m2": "The energy to part the interface into two relaxed slabs, with the film still strained.", "shortest_distance_across_A": "The shortest distance between an atom of the substrate and one of the film.", "interface_dipole_eV": "How far joining raises the film's levels against the substrate's, from where a common vacuum level puts them.", "standard_errors": "Rough allowances for tied endings, a field in a slab, charge in r²SCAN's bands or a semimetal's gap on the k-mesh. They aren't statistical, and leave out the method's own error."}, "search": ["the learned potential PET-MAD, with D3's dispersion, relaxed 32 placings, and has a work of separation of 0.56 J/m² for this one", "HfS₂ ends, before relaxing and in one cell of its face, in S, Hf at 1.4 Å, S at 2.9 Å", "TiGe₂ ends, before relaxing and in one cell of its face, in Ge, Ti at 0.7 Å, Ge at 1.4 Å, Ge at 2.1 Å"], "other_endings": [], "bonding": "shortest distance across 2.78 Å (Ge–S, the film's atom first); contacts within 1.17 times their covalent radii and 0.7 Å of both atoms' shortest: Ti–S 1.3 per nm² at 2.84 Å", "structure": {"cell_A": [[-1.815, 9.431, 0.0], [-7.26, -6.287, 0.0], [0.0, 0.0, 50.4]], "symbols": "S Hf S S Hf S S Hf S S Hf S S Hf S S Hf S S Hf S S Hf S S Hf S S Hf S S Hf S S Hf S S Hf S S Hf S S Hf S S Hf S S Hf S S Hf S S Hf S S Hf S S Hf S S Hf S S Hf S S Hf S S Hf S S Hf S S Hf S S Hf S Ge Ti Ge Ge Ti Ge Ge Ti Ge Ge Ti Ge Ge Ti Ge Ge Ti Ge Ge Ti Ge Ge Ti Ge Ge Ti Ge Ge Ti Ge Ge Ti Ge Ge Ti Ge Ge Ti Ge Ge Ti Ge Ge Ti Ge Ge Ti Ge Ge Ti Ge Ge Ti Ge Ge Ti Ge Ge Ti Ge Ge Ti Ge Ge Ti Ge Ge Ti Ge Ge Ti Ge", "substrate_atoms": 84, "positions_from_the_learned_potential_A": [[-3.63, -2.1, 7.6], [-5.45, -3.16, 9.04], [-5.45, -1.06, 10.47], [-3.63, -2.1, 13.48], [-5.44, -3.14, 14.92], [-5.44, -1.05, 16.35], [-3.63, -2.1, 19.37], [-5.44, -3.14, 20.8], [-5.44, -1.05, 22.24], [-3.62, -2.08, 25.23], [-5.46, -3.16, 26.57], [-5.52, -1.02, 28.05], [-5.45, 1.04, 7.6], [-7.27, -0.01, 9.04], [-7.26, 2.09, 10.47], [-5.44, 1.05, 13.48], [-7.26, 0.0, 14.92], [-7.26, 2.1, 16.35], [-5.44, 1.05, 19.37], [-7.26, 0.0, 20.8], [-7.26, 2.1, 22.24], [-5.41, 1.04, 25.18], [-7.28, -0.0, 26.51], [-7.28, 2.07, 28.0], [-1.82, 1.04, 7.6], [-3.64, -0.01, 9.04], [-3.63, 2.09, 10.47], [-1.81, 1.05, 13.48], [-3.63, 0.0, 14.92], [-3.63, 2.1, 16.35], [-1.81, 1.05, 19.37], [-3.63, 0.0, 20.8], [-3.63, 2.1, 22.24], [-1.85, 1.02, 25.22], [-3.65, 0.01, 26.68], [-3.63, 2.13, 28.13], [-3.63, 4.18, 7.6], [-5.45, 3.13, 9.04], [-5.45, 5.23, 10.47], [-3.63, 4.19, 13.48], [-5.44, 3.14, 14.92], [-5.44, 5.24, 16.35], [-3.63, 4.19, 19.37], [-5.44, 3.14, 20.8], [-5.44, 5.24, 22.24], [-3.63, 4.19, 25.19], [-5.45, 3.15, 26.58], [-5.5, 5.2, 28.09], [-7.26, 4.18, 7.6], [-1.82, 9.42, 9.04], [-7.26, -4.2, 10.47], [-7.26, 4.19, 13.48], [0.0, 0.0, 14.92], [-7.26, -4.19, 16.35], [-7.26, 4.19, 19.37], [0.0, 0.0, 20.8], [-7.26, -4.19, 22.24], [-7.28, 4.18, 25.16], [-0.01, -0.01, 26.6], [-7.23, -4.22, 28.06], [-7.26, -2.1, 7.6], [-1.82, 3.13, 9.04], [-1.82, 5.23, 10.47], [-7.26, -2.1, 13.48], [-1.81, 3.14, 14.92], [-1.81, 5.24, 16.35], [-7.26, -2.1, 19.37], [-1.81, 3.14, 20.8], [-1.81, 5.24, 22.24], [-7.27, -2.13, 25.15], [-1.82, 3.12, 26.61], [-1.78, 5.23, 28.04], [-1.82, 7.33, 7.6], [-3.64, 6.27, 9.04], [-1.82, -1.06, 10.47], [-1.81, 7.33, 13.48], [-3.63, 6.29, 14.92], [-1.81, -1.05, 16.35], [-1.81, 7.33, 19.37], [-3.63, 6.29, 20.8], [-1.81, -1.05, 22.24], [-1.89, 7.33, 25.18], [-3.66, 6.26, 26.64], [-1.82, -1.1, 28.2], [-3.4, 8.03, 42.8], [-6.59, 2.53, 41.99], [-8.86, 3.32, 41.42], [-8.41, 0.96, 40.75], [-3.42, 8.03, 39.87], [-6.59, 2.53, 39.17], [-8.86, 3.32, 38.49], [-8.4, 0.96, 37.74], [-3.41, 8.03, 37.0], [-6.59, 2.53, 36.28], [-8.85, 3.32, 35.52], [-8.41, 0.95, 34.8], [-3.38, 8.04, 34.05], [-6.62, 2.52, 33.4], [-5.21, 6.46, 32.53], [-8.41, 0.99, 31.54], [-1.67, -1.43, 30.96], [-6.3, 2.45, 30.43], [-6.12, 0.17, 42.8], [-2.05, 0.95, 41.99], [-4.32, 1.75, 41.42], [-3.87, -0.61, 40.75], [-6.14, 0.17, 39.87], [-2.05, 0.96, 39.17], [-4.32, 1.74, 38.49], [-3.87, -0.61, 37.74], [-6.14, 0.17, 37.0], [-2.05, 0.96, 36.28], [-4.32, 1.74, 35.54], [-3.86, -0.61, 34.82], [-6.14, 0.18, 34.1], [-2.05, 0.98, 33.43], [-7.98, -1.3, 32.49], [-3.75, -0.51, 32.02], [-6.07, 0.1, 31.3], [-1.45, 1.06, 30.59], [-7.03, 4.89, 42.8], [-2.96, 5.67, 41.99], [-5.23, 6.46, 41.42], [-4.78, 4.1, 40.75], [-7.05, 4.89, 39.87], [-2.96, 5.68, 39.17], [-5.23, 6.46, 38.49], [-4.77, 4.1, 37.74], [-7.04, 4.89, 37.0], [-2.96, 5.67, 36.28], [-5.23, 6.46, 35.52], [-4.78, 4.09, 34.81], [-7.04, 4.88, 34.08], [-2.97, 5.66, 33.43], [-8.89, 3.26, 32.46], [-4.78, 4.11, 31.93], [-7.03, 4.82, 31.14], [-3.05, 5.58, 30.46], [-2.49, 3.31, 42.8], [-5.68, -2.19, 41.99], [-7.95, -1.4, 41.42], [-7.5, -3.76, 40.75], [-2.51, 3.32, 39.87], [-5.68, -2.18, 39.17], [-7.95, -1.4, 38.49], [-7.5, -3.76, 37.74], [-2.51, 3.32, 37.0], [-5.68, -2.19, 36.28], [-7.95, -1.39, 35.53], [-7.49, -3.75, 34.8], [-2.49, 3.33, 34.12], [-5.67, -2.17, 33.41], [-4.34, 1.78, 32.56], [-7.39, -3.64, 32.0], [-2.5, 3.27, 31.31], [-4.99, -2.14, 30.59]], "relaxed_positions_A": [[-3.63, -2.1, 7.6], [-5.45, -3.16, 9.04], [-5.45, -1.06, 10.47], [-3.63, -2.1, 13.48], [-5.44, -3.14, 14.92], [-5.44, -1.05, 16.35], [-3.63, -2.1, 19.37], [-5.44, -3.14, 20.8], [-5.44, -1.05, 22.24], [-3.6, -2.09, 25.22], [-5.42, -3.16, 26.59], [-5.48, -1.05, 28.05], [-5.45, 1.04, 7.6], [-7.27, -0.01, 9.04], [-7.26, 2.09, 10.47], [-5.44, 1.05, 13.48], [-7.26, 0.0, 14.92], [-7.26, 2.1, 16.35], [-5.44, 1.05, 19.37], [-7.26, 0.0, 20.8], [-7.26, 2.1, 22.24], [-5.39, 1.03, 25.18], [-7.26, -0.02, 26.52], [-7.26, 2.04, 28.01], [-1.82, 1.04, 7.6], [-3.64, -0.01, 9.04], [-3.63, 2.09, 10.47], [-1.81, 1.05, 13.48], [-3.63, 0.0, 14.92], [-3.63, 2.1, 16.35], [-1.81, 1.05, 19.37], [-3.63, 0.0, 20.8], [-3.63, 2.1, 22.24], [-1.83, 0.99, 25.2], [-3.63, -0.01, 26.69], [-3.6, 2.1, 28.11], [-3.63, 4.18, 7.6], [-5.45, 3.13, 9.04], [-5.45, 5.23, 10.47], [-3.63, 4.19, 13.48], [-5.44, 3.14, 14.92], [-5.44, 5.24, 16.35], [-3.63, 4.19, 19.37], [-5.44, 3.14, 20.8], [-5.44, 5.24, 22.24], [-3.62, 4.17, 25.17], [-5.43, 3.12, 26.59], [-5.46, 5.19, 28.08], [-7.26, 4.18, 7.6], [-1.82, 9.42, 9.04], [-7.26, -4.2, 10.47], [-7.26, 4.19, 13.48], [0.0, 0.0, 14.92], [-7.26, -4.19, 16.35], [-7.26, 4.19, 19.37], [0.0, 0.0, 20.8], [-7.26, -4.19, 22.24], [-7.26, 4.17, 25.17], [0.01, -0.02, 26.61], [-7.23, -4.22, 28.06], [-7.26, -2.1, 7.6], [-1.82, 3.13, 9.04], [-1.82, 5.23, 10.47], [-7.26, -2.1, 13.48], [-1.81, 3.14, 14.92], [-1.81, 5.24, 16.35], [-7.26, -2.1, 19.37], [-1.81, 3.14, 20.8], [-1.81, 5.24, 22.24], [-7.24, -2.14, 25.15], [-1.79, 3.1, 26.59], [-1.77, 5.2, 28.0], [-1.82, 7.33, 7.6], [-3.64, 6.27, 9.04], [-1.82, -1.06, 10.47], [-1.81, 7.33, 13.48], [-3.63, 6.29, 14.92], [-1.81, -1.05, 16.35], [-1.81, 7.33, 19.37], [-3.63, 6.29, 20.8], [-1.81, -1.05, 22.24], [-1.85, 7.33, 25.17], [-3.63, 6.24, 26.61], [-1.79, -1.12, 28.19], [-3.4, 8.05, 42.88], [-6.59, 2.55, 42.07], [-8.86, 3.34, 41.5], [-8.41, 0.98, 40.83], [-3.42, 8.05, 39.94], [-6.59, 2.55, 39.25], [-8.86, 3.34, 38.57], [-8.4, 0.98, 37.82], [-3.41, 8.05, 37.08], [-6.59, 2.55, 36.35], [-8.85, 3.34, 35.57], [-8.42, 0.98, 34.9], [-3.41, 8.06, 34.13], [-6.63, 2.55, 33.5], [-5.24, 6.54, 32.5], [-8.36, 1.06, 31.71], [-1.59, -1.44, 31.01], [-6.27, 2.47, 30.57], [-6.12, 0.19, 42.88], [-2.05, 0.97, 42.07], [-4.32, 1.77, 41.5], [-3.87, -0.59, 40.83], [-6.14, 0.19, 39.94], [-2.05, 0.98, 39.25], [-4.32, 1.76, 38.57], [-3.87, -0.59, 37.82], [-6.13, 0.19, 37.08], [-2.05, 0.98, 36.35], [-4.32, 1.76, 35.6], [-3.87, -0.59, 34.9], [-6.15, 0.19, 34.18], [-2.07, 1.0, 33.54], [-8.01, -1.31, 32.61], [-3.73, -0.46, 31.75], [-6.11, 0.12, 31.39], [-1.63, 1.02, 30.67], [-7.03, 4.91, 42.88], [-2.96, 5.69, 42.07], [-5.23, 6.48, 41.5], [-4.78, 4.12, 40.83], [-7.04, 4.91, 39.94], [-2.96, 5.7, 39.25], [-5.23, 6.48, 38.57], [-4.77, 4.12, 37.82], [-7.04, 4.91, 37.08], [-2.96, 5.69, 36.35], [-5.23, 6.48, 35.56], [-4.78, 4.12, 34.9], [-7.03, 4.91, 34.14], [-2.99, 5.69, 33.54], [-8.91, 3.33, 32.56], [-4.74, 4.17, 31.97], [-7.03, 4.81, 31.27], [-2.87, 5.58, 30.6], [-2.49, 3.33, 42.88], [-5.68, -2.17, 42.07], [-7.95, -1.38, 41.5], [-7.5, -3.74, 40.83], [-2.51, 3.34, 39.94], [-5.68, -2.16, 39.25], [-7.95, -1.38, 38.57], [-7.5, -3.74, 37.82], [-2.5, 3.34, 37.08], [-5.68, -2.17, 36.35], [-7.95, -1.38, 35.59], [-7.49, -3.73, 34.89], [-2.5, 3.35, 34.2], [-5.69, -2.16, 33.54], [-4.36, 1.76, 32.69], [-7.4, -3.61, 31.95], [-2.51, 3.26, 31.41], [-5.43, -2.21, 30.68]], "largest_force_eV_per_A": 0.032}, "notes_on_the_results": {"warnings": ["The Fermi level has reached r²SCAN's own conduction band, whose carriers hold it back, so the barriers are less sure. The edges are read just behind the relaxed atoms."]}, "run_times": ["structure search with the learned potential PET-MAD and D3 (156 atoms): 129 s on 16 vCPUs (Intel Xeon).", "r²SCAN+rVV10 potentials and edges of a bulk crystal in our DFT code (3 atoms): 5 s on 16 vCPUs (AMD EPYC).", "HSE06 band edges of a bulk crystal in our DFT code (3 atoms): 8 s on 16 vCPUs (AMD EPYC).", "r²SCAN+rVV10 relaxation of a slab in our DFT code, 3 runs (72 to 156 atoms): 29 to 1,087 s each on 16 vCPUs (AMD EPYC, Intel Xeon).", "r²SCAN+rVV10 single point of a slab in our DFT code (156 atoms): 410 s on 60 vCPUs (Intel Xeon).", "r²SCAN+rVV10 single point of a slab in our DFT code, 2 runs (72 to 84 atoms): 119 to 191 s each on 16 vCPUs (Intel Xeon)."]}